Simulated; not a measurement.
{"material": "R-3c AlF₃(10-14) on F-43m AlAs(110)", "family": "junctions of semiconductors and insulators", "design": {"substrate": "AlAs", "film": "AlF3", "fit": 1}, "method": "One abrupt interface between two stoichiometric slabs in vacuum, at 0 K, with the film strained to the substrate. Indices are on the axes of each space group's standard setting. Each crystal was relaxed beforehand in r²SCAN+rVV10 in VASP. The learned potential PET-MAD ranked its faces and endings, and with D3 chose the arrangement, and but for magnetic metals and some other magnets set the film's thinning and inner displacements and each slab's far face, which DFT holds as they are. r²SCAN+rVV10 in our DFT code (PAW, 480 eV, dipole correction) relaxed up to 6 Å on each side of the interface, and the same atoms of each slab alone, for up to three pairs of endings. The values are those of the pair with the highest work of separation less the cost of its two cuts, which is the potential's less what the bare slabs gain in DFT. Band edges are those of the unstrained bulk crystals in HSE06, plus any spin–orbit shift from r²SCAN in VASP, lined up by the atoms' potentials in each slab's middle, and followed to the interface along any field there.", "check_against_measurements": {"summary": "The valence offsets were compared with published measurements on 103 pairs, whatever face was measured, and the conduction offsets on 40, many of them derived from measured gaps. They were 0.91 and 0.93 eV off (root mean square). Half of the valence offsets were within 0.38 eV, but 19 missed by over 1 eV, and the worst by 3.9 eV. Sorted afterwards, those with a face that is said to be made neutral by a partly filled plane, or with a warning of a field, did no better than predicting no change, and those with a gap of over 6 eV were about 1.2 eV off. The work and the dipole are unchecked. About a fifth of the library was added after this comparison: most of its magnets, ordered alloys and semimetals, every crystal of over 24 atoms, and those with Pr, Nd or a noble gas.", "properties": {"valence offset": {"bar": "missed, with a mean error in a change of 0.92 eV, against a bar of 0.35 and 1.76 for predicting no change", "least_change_taken_as_resolved": "0.95 eV"}, "conduction offset": {"bar": "missed, with a mean error in a change of 0.70 eV, against a bar of 0.35 and 1.42 for predicting no change", "least_change_taken_as_resolved": "0.95 eV"}}}, "known_limit": "Our DFT code often warns that a k-mesh, which is shifted off Γ, lacks the crystal's symmetry. For 107 bulk crystals with that warning, the HSE06 gaps were within 0.1 eV of VASP's. Its effect on the slabs is untested.", "warnings": ["Nothing tests how far the two crystals would react in time, or whether this interface could be grown. Other faces, endings or oxygen contents can give very different values."], "caution": "Some of these results are doubtful; see the notes after them.", "substrate": {"formula": "AlAs", "space_group": "F-43m", "lattice_lengths_A": [5.667, 5.667, 5.667], "face": "(110)", "cells_in_the_ending": 1, "outer_planes_before_relaxing": "AlAs, AlAs at 2.0 Å", "on_the_relaxed_bare_face": "each element's outermost atom lies at a depth of 0.0 Å for As and 0.7 Å for Al", "hse06_gap_eV": 1.98, "r2scan_rvv10_gap_without_spin_orbit_coupling_eV": 1.76, "spin_orbit_coupling_included": true, "bare_ionisation_energy_eV": 5.74, "bare_electron_affinity_eV": 3.76}, "film": {"formula": "AlF3", "space_group": "R-3c", "lattice_lengths_A": [4.795, 4.795, 12.48], "face": "(10-14)", "cells_in_the_ending": 1, "outer_planes_before_relaxing": "F₂, Al₂F₂ at 1.0 Å, F₂ at 2.0 Å, F₂ at 2.5 Å", "on_the_relaxed_bare_face": "each element's outermost atom lies at a depth of 0.0 Å for F and 1.5 Å for Al", "note": "The lattice lengths are the unstrained crystal's, and the bare levels the strained film's.", "hse06_gap_eV": 10.75, "r2scan_rvv10_gap_without_spin_orbit_coupling_eV": 9.22, "spin_orbit_coupling_included": false, "bare_ionisation_energy_eV": 14.39, "bare_electron_affinity_eV": 3.65}, "fit": "2 cells of AlF₃(10-14) on 3 of AlAs(110), with [20-2-1] along [1-1-2], in 68.1 Å² and 182 atoms; the film is strained by +2.4% and +0.2% in the plane and −0.9% along its normal", "values": {"valence_offset_eV": -7.02, "conduction_offset_eV": 1.75, "work_of_separation_J_per_m2": 0.9, "shortest_distance_across_A": 1.8, "interface_dipole_eV": 1.63, "alignment": "straddling (type I), with the lower conduction edge in AlAs and the higher valence edge in AlAs"}, "standard_errors": {}, "definitions": {"valence_offset_eV": "The film's valence edge less the substrate's.", "conduction_offset_eV": "The film's conduction edge less the substrate's.", "work_of_separation_J_per_m2": "The energy to part the interface into two relaxed slabs, with the film still strained.", "shortest_distance_across_A": "The shortest distance between an atom of the substrate and one of the film.", "interface_dipole_eV": "How far joining raises the film's levels against the substrate's, from where a common vacuum level puts them."}, "search": ["the learned potential PET-MAD, with D3's dispersion, relaxed 64 placings of 3 pairs of endings, and has a work of separation of 0.91 J/m² for this one", "AlAs ends, before relaxing and in one cell of its face, in AlAs, AlAs at 2.0 Å", "AlF₃ ends, before relaxing and in one cell of its face, in F₂, Al₂F₂ at 1.0 Å, F₂ at 2.0 Å, F₂ at 2.5 Å"], "other_endings": ["in the same DFT with AlF₃ ending in F, F at 0.5 Å, Al₂F₂ at 1.5 Å, F₂ at 2.5 Å (the cut goes through a plane of F₂, and leaves it partly filled, with F), which ranks 0.17 J/m² behind: valence offset −6.72 eV, conduction offset +2.04 eV, dipole +1.90 eV and work of separation 0.73 J/m², with a bare ionisation energy of 14.36 eV for AlF₃ and F–Al nearest across (its joined cell's furthest atom, of F, moved 2.69 Å; less sure, for a rearranged joined cell and a rearranged bare slab)", "in the same DFT with AlF₃ ending in F₂, Al₂F₂ at 1.5 Å, F₂ at 2.5 Å, F₂ at 3.0 Å, which ranks 0.19 J/m² behind: valence offset −7.21 eV, conduction offset +1.56 eV, dipole +1.34 eV and work of separation 0.72 J/m², with a bare ionisation energy of 14.29 eV for AlF₃ and F–Al nearest across (its joined cell's furthest atom, of F, moved 1.02 Å; less sure, for a rearranged bare slab)"], "bonding": "shortest distance across 1.80 Å (F–Al, the film's atom first); contacts within 1.17 times their covalent radii and 0.7 Å of both atoms' shortest: F–Al 4.4 per nm² at 1.80–1.89 Å, Al–As 2.9 per nm² at 2.59–2.61 Å", "structure": {"cell_A": [[4.007, 5.667, 0.0], [-8.015, 5.667, 0.0], [0.0, 0.0, 51.2]], "symbols": "Al As Al As Al As Al As Al As Al As Al As Al As Al As Al As Al As Al As Al As Al As Al As Al As Al As Al As Al As Al As Al As Al As Al As Al As Al As Al As Al As F F Al Al F F F F F F Al Al F F F F F F Al Al F F F F F F Al Al F F F F F F Al Al F F F F F F Al Al F F F F F F Al Al F F F F F F Al Al F F F F F F Al Al F F F F F F Al Al F F F F F F Al Al F F F F F F Al Al F F F F F F Al Al F F F F F F Al Al F F F F F F Al Al F F F F F F Al Al F F F F", "substrate_atoms": 54, "positions_from_the_learned_potential_A": [[-4.01, 5.24, 7.47], [-2.01, 9.75, 6.8], [-2.0, 8.52, 8.92], [-4.01, 7.09, 9.03], [-4.01, 5.65, 11.03], [-2.0, 9.89, 10.99], [-2.0, 8.5, 13.02], [-4.01, 7.08, 13.02], [-4.01, 5.67, 15.02], [-6.01, 4.25, 15.02], [-2.0, 8.5, 17.02], [-4.01, 7.08, 17.02], [-4.0, 5.62, 18.99], [-2.02, 9.9, 19.06], [-2.01, 8.43, 21.08], [-4.04, 7.08, 20.93], [-4.04, 5.56, 22.8], [-1.97, 9.78, 23.12], [-4.01, 10.91, 7.47], [2.0, 4.08, 6.8], [2.0, 2.85, 8.92], [-0.0, 1.43, 9.03], [-4.01, 11.32, 11.03], [2.0, 4.22, 10.99], [2.0, 2.83, 13.02], [0.0, 1.42, 13.02], [0.0, 0.0, 15.02], [2.0, 4.25, 15.02], [2.0, 2.83, 17.02], [0.0, 1.42, 17.02], [3.98, 5.65, 19.04], [1.99, 4.23, 18.99], [1.93, 2.78, 20.98], [-0.06, 1.35, 21.07], [-4.12, 10.93, 22.8], [1.93, 3.93, 23.04], [-0.0, 5.24, 7.47], [-2.01, 4.08, 6.8], [-2.0, 2.85, 8.92], [-0.0, 7.09, 9.03], [0.0, 5.65, 11.03], [-2.0, 4.22, 10.99], [-2.0, 2.83, 13.02], [-0.0, 7.08, 13.02], [-0.0, 5.67, 15.02], [-2.0, 4.25, 15.02], [-2.0, 2.83, 17.02], [0.0, 7.08, 17.02], [0.03, 5.68, 19.0], [-1.96, 4.25, 19.06], [-1.93, 2.93, 21.17], [0.08, 7.18, 20.92], [0.21, 5.6, 22.72], [-1.91, 4.48, 23.14], [-4.87, 4.05, 44.4], [-1.99, 6.27, 44.4], [-2.5, 6.44, 42.85], [-4.54, 3.63, 42.85], [-1.9, 8.13, 42.71], [-3.15, 4.77, 42.71], [0.49, 8.1, 41.99], [-3.97, 7.0, 42.0], [-1.48, 6.08, 41.45], [-5.21, 4.47, 41.45], [-6.61, 4.94, 40.44], [-4.58, 7.75, 40.45], [-1.98, 3.8, 40.42], [-3.2, 8.91, 40.43], [-3.61, 6.59, 39.47], [-0.03, 8.28, 39.48], [-5.65, 4.56, 38.96], [-1.24, 5.7, 38.97], [-2.66, 6.23, 37.97], [-4.67, 3.4, 37.97], [-2.04, 7.92, 37.97], [-3.28, 4.54, 37.97], [0.31, 7.91, 36.98], [-4.09, 6.76, 36.98], [-1.71, 5.86, 36.49], [-5.33, 4.18, 36.49], [-2.75, 10.37, 35.5], [-4.75, 7.53, 35.5], [-2.13, 3.55, 35.49], [-3.36, 8.68, 35.5], [-3.78, 6.38, 34.51], [-0.16, 8.06, 34.51], [-5.8, 4.33, 34.01], [-1.41, 5.48, 34.02], [-2.83, 6.0, 33.02], [-0.82, 8.83, 33.02], [-2.21, 7.69, 33.02], [-3.45, 4.31, 33.03], [0.15, 7.68, 32.03], [-4.25, 6.53, 32.04], [-1.87, 5.63, 31.54], [-5.5, 3.95, 31.55], [-2.91, 10.13, 30.55], [-4.91, 7.3, 30.55], [-2.29, 3.32, 30.55], [-3.53, 8.44, 30.56], [-3.96, 6.14, 29.5], [-0.31, 7.83, 29.51], [-1.98, 9.78, 29.04], [-1.55, 5.24, 29.04], [-2.94, 5.74, 28.04], [-1.03, 8.62, 28.07], [-2.39, 7.47, 28.06], [-3.65, 4.08, 28.03], [-0.23, 7.32, 27.03], [-4.27, 6.41, 26.98], [-2.1, 5.28, 26.48], [-1.63, 9.41, 26.52], [-2.96, 10.16, 25.53], [-1.13, 3.92, 25.58], [-2.66, 2.92, 25.74], [-3.77, 8.56, 25.49], [-4.25, 6.6, 24.26], [0.56, 6.92, 24.02], [-0.86, 1.21, 44.4], [2.02, 3.44, 44.4], [1.51, 3.61, 42.85], [-0.53, 0.79, 42.85], [2.11, 5.3, 42.71], [0.86, 1.94, 42.71], [-3.51, 10.93, 41.99], [0.03, 4.17, 42.0], [-5.48, 8.91, 41.45], [-1.2, 1.64, 41.45], [-2.6, 2.1, 40.44], [-0.57, 4.91, 40.45], [-5.99, 6.63, 40.42], [0.81, 6.08, 40.43], [0.4, 3.75, 39.47], [-4.03, 11.11, 39.48], [-1.64, 1.73, 38.96], [-5.25, 8.53, 38.97], [1.34, 3.4, 37.97], [-0.66, 0.57, 37.97], [1.96, 5.09, 37.97], [0.73, 1.71, 37.97], [-3.69, 10.74, 36.98], [-0.08, 3.93, 36.98], [-5.71, 8.7, 36.49], [-1.32, 1.35, 36.49], [1.26, 7.53, 35.5], [-0.74, 4.7, 35.5], [-6.13, 6.39, 35.49], [0.64, 5.84, 35.5], [0.23, 3.54, 34.51], [-4.17, 10.9, 34.51], [-1.79, 1.5, 34.01], [-5.41, 8.32, 34.02], [1.18, 3.17, 33.02], [3.18, 6.0, 33.02], [1.8, 4.85, 33.02], [0.56, 1.48, 33.03], [-3.86, 10.51, 32.03], [-0.25, 3.7, 32.04], [-5.88, 8.46, 31.54], [-1.49, 1.12, 31.55], [1.1, 7.3, 30.55], [-0.91, 4.47, 30.55], [-6.3, 6.15, 30.55], [0.48, 5.61, 30.56], [0.09, 3.29, 29.62], [-4.32, 10.66, 29.55], [2.05, 6.95, 29.04], [-5.58, 8.07, 29.04], [0.98, 2.97, 28.12], [3.05, 5.78, 28.1], [1.65, 4.64, 28.11], [0.4, 1.27, 28.05], [-3.94, 10.39, 27.04], [-0.51, 3.46, 27.24], [-6.05, 8.4, 26.58], [2.33, 6.44, 26.56], [0.87, 6.88, 25.75], [-5.0, 7.33, 25.69], [-6.24, 6.11, 25.63], [0.24, 5.22, 25.65], [-0.26, 2.61, 24.92], [3.81, 5.47, 24.62]], "relaxed_positions_A": [[-4.01, 5.24, 7.47], [-2.01, 9.75, 6.8], [-2.0, 8.52, 8.92], [-4.01, 7.09, 9.03], [-4.01, 5.65, 11.03], [-2.0, 9.89, 10.99], [-2.0, 8.5, 13.02], [-4.01, 7.08, 13.02], [-4.01, 5.67, 15.02], [-6.01, 4.25, 15.02], [-2.0, 8.5, 17.02], [-4.01, 7.08, 17.02], [-4.0, 5.63, 18.99], [-2.02, 9.9, 19.06], [-2.01, 8.45, 21.08], [-4.04, 7.08, 20.94], [-4.04, 5.58, 22.82], [-1.96, 9.78, 23.14], [-4.01, 10.91, 7.47], [2.0, 4.08, 6.8], [2.0, 2.85, 8.92], [-0.0, 1.43, 9.03], [-4.01, 11.32, 11.03], [2.0, 4.22, 10.99], [2.0, 2.83, 13.02], [0.0, 1.42, 13.02], [0.0, 0.0, 15.02], [2.0, 4.25, 15.02], [2.0, 2.83, 17.02], [0.0, 1.42, 17.02], [3.98, 5.66, 19.03], [1.98, 4.23, 19.01], [1.94, 2.78, 20.99], [-0.05, 1.35, 21.08], [-4.12, 10.93, 22.8], [1.92, 3.92, 23.07], [-0.0, 5.24, 7.47], [-2.01, 4.08, 6.8], [-2.0, 2.85, 8.92], [-0.0, 7.09, 9.03], [0.0, 5.65, 11.03], [-2.0, 4.22, 10.99], [-2.0, 2.83, 13.02], [0.0, 7.08, 13.02], [0.0, 5.67, 15.02], [-2.0, 4.25, 15.02], [-2.0, 2.83, 17.02], [0.0, 7.08, 17.02], [0.03, 5.69, 19.0], [-1.96, 4.26, 19.06], [-1.93, 2.94, 21.17], [0.08, 7.19, 20.93], [0.22, 5.61, 22.72], [-1.9, 4.49, 23.15], [-4.88, 4.06, 44.4], [-2.0, 6.29, 44.4], [-2.51, 6.46, 42.84], [-4.55, 3.64, 42.85], [-1.91, 8.15, 42.71], [-3.16, 4.79, 42.71], [0.48, 8.11, 41.98], [-3.99, 7.02, 41.99], [-1.49, 6.1, 41.44], [-5.22, 4.49, 41.44], [-6.62, 4.95, 40.44], [-4.59, 7.76, 40.44], [-1.99, 3.81, 40.42], [-3.21, 8.93, 40.43], [-3.62, 6.6, 39.47], [-0.04, 8.3, 39.47], [-5.66, 4.58, 38.96], [-1.26, 5.72, 38.96], [-2.68, 6.25, 37.96], [-4.68, 3.42, 37.96], [-2.06, 7.94, 37.96], [-3.29, 4.56, 37.97], [0.3, 7.93, 36.97], [-4.1, 6.78, 36.98], [-1.72, 5.88, 36.48], [-5.34, 4.2, 36.49], [-2.76, 10.38, 35.49], [-4.76, 7.55, 35.49], [-2.14, 3.57, 35.49], [-3.38, 8.69, 35.5], [-3.79, 6.39, 34.5], [-0.17, 8.08, 34.5], [-5.81, 4.35, 34.01], [-1.42, 5.5, 34.01], [-2.84, 6.02, 33.02], [-0.84, 8.85, 33.02], [-2.22, 7.7, 33.02], [-3.46, 4.33, 33.02], [0.14, 7.69, 32.03], [-4.26, 6.55, 32.03], [-1.88, 5.65, 31.54], [-5.51, 3.97, 31.54], [-2.92, 10.15, 30.55], [-4.93, 7.32, 30.55], [-2.3, 3.34, 30.54], [-3.54, 8.46, 30.55], [-3.96, 6.17, 29.51], [-0.31, 7.85, 29.51], [-1.98, 9.79, 29.06], [-1.58, 5.25, 29.06], [-2.95, 5.78, 28.02], [-1.03, 8.65, 28.05], [-2.38, 7.49, 28.09], [-3.67, 4.12, 28.04], [-0.24, 7.35, 27.03], [-4.27, 6.46, 27.0], [-2.1, 5.31, 26.5], [-1.65, 9.43, 26.53], [-2.98, 10.18, 25.52], [-1.13, 3.94, 25.57], [-2.66, 2.94, 25.76], [-3.81, 8.59, 25.51], [-4.26, 6.63, 24.27], [0.59, 6.92, 24.03], [-0.88, 1.23, 44.4], [2.0, 3.46, 44.4], [1.5, 3.62, 42.84], [-0.54, 0.81, 42.85], [2.1, 5.32, 42.71], [0.85, 1.95, 42.71], [-3.53, 10.95, 41.98], [0.02, 4.18, 41.99], [-5.5, 8.93, 41.44], [-1.21, 1.66, 41.44], [-2.61, 2.12, 40.44], [-0.58, 4.93, 40.44], [-6.0, 6.65, 40.42], [0.79, 6.09, 40.43], [0.39, 3.77, 39.47], [-4.05, 11.13, 39.47], [-1.65, 1.75, 38.96], [-5.26, 8.55, 38.96], [1.33, 3.42, 37.96], [-0.67, 0.58, 37.96], [1.95, 5.1, 37.96], [0.71, 1.73, 37.97], [-3.71, 10.76, 36.97], [-0.09, 3.95, 36.98], [-5.73, 8.71, 36.48], [-1.34, 1.37, 36.49], [1.25, 7.55, 35.49], [-0.75, 4.72, 35.49], [-6.15, 6.4, 35.49], [0.63, 5.86, 35.5], [0.22, 3.56, 34.5], [-4.18, 10.92, 34.5], [-1.8, 1.51, 34.01], [-5.42, 8.33, 34.01], [1.17, 3.18, 33.02], [3.17, 6.02, 33.02], [1.79, 4.87, 33.02], [0.55, 1.49, 33.02], [-3.87, 10.53, 32.03], [-0.26, 3.71, 32.03], [-5.89, 8.48, 31.54], [-1.5, 1.13, 31.54], [1.08, 7.32, 30.55], [-0.92, 4.48, 30.55], [-6.31, 6.17, 30.54], [0.47, 5.63, 30.55], [0.08, 3.31, 29.63], [-4.33, 10.68, 29.56], [2.05, 6.96, 29.06], [-5.6, 8.1, 29.06], [0.96, 3.0, 28.11], [3.05, 5.79, 28.09], [1.65, 4.66, 28.14], [0.39, 1.3, 28.08], [-3.94, 10.42, 27.06], [-0.52, 3.49, 27.26], [-6.06, 8.42, 26.61], [2.32, 6.46, 26.59], [0.87, 6.9, 25.75], [-5.02, 7.36, 25.68], [-6.24, 6.12, 25.68], [0.23, 5.24, 25.69], [-0.24, 2.63, 24.96], [3.81, 5.5, 24.62]], "largest_force_eV_per_A": 0.089}, "notes_on_the_results": {"warnings": ["The joined cell has rearranged, moving an atom of F in AlF₃ by 1.4 Å, and another search could end elsewhere."]}, "run_times": ["structure search with the learned potential PET-MAD and D3 (182 atoms): 759 s on 16 vCPUs (AMD EPYC).", "r²SCAN+rVV10 potentials and edges of a bulk crystal in our DFT code, 2 runs (2 to 8 atoms): 4 to 9 s each on 16 vCPUs (AMD EPYC).", "HSE06 band edges of a bulk crystal in our DFT code, 2 runs (2 to 8 atoms): 6 to 10 s each on 16 vCPUs (AMD EPYC, Intel Xeon).", "r²SCAN+rVV10 relaxation of a slab in our DFT code, 7 runs (54 to 182 atoms): 21 to 1,208 s each on 16 vCPUs (AMD EPYC, Intel Xeon).", "r²SCAN+rVV10 single point of a slab in our DFT code, 7 runs (54 to 182 atoms): 22 to 145 s each on 16 vCPUs (AMD EPYC, Intel Xeon)."]}